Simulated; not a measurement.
{"series": "Solutes and the host's own atoms diffusing along the coincidence interface of Ru(0001) with Ta-terminated WC-type TaN(0001)", "what_changes": "the moving element", "about": "These values are gathered from the members' own records, and the series may have further members that aren't given here. A pair of members is compared in the methods that have both. The methods disagree on it if two put it in opposite orders, each by more than any stated margin, and it's otherwise too close to tell if one is within that margin. Signs are counted likewise. A percentage is null where the mean size is within the margin. Agreement between methods doesn't show that they're right.", "quantities": [{"quantity": "activation energy in the easiest direction, in eV", "methods_and_checks": [{"for": ["H", "B", "C", "N", "O", "Mg", "Al", "P", "S", "Cl", "Ti", "Ni", "Cu", "Zn", "Zr", "Mo", "Ru's own atoms", "Ag", "Sn", "Ta", "W"], "about": "r²SCAN forms and saddles in the DFT code, from a learned potential's search, with the other methods as single points on those structures, scaled to their own lattices. They're at 0 K, with one defect in a small periodic cell. Each activation energy counts from the lowest state in its own cell, so an interface that binds the mover can have a higher one than the crystal and still carry more. H, B, C, N and O were made to travel only as interstitials. Guests weren't tried inside the liner or cap. This sort missed its lab check, of activation energies along wires' interfaces. Differences between liners or caps were off by 0.39 eV, or 128% of their measured size. Real liners and caps are often amorphous, and ours are crystals."}, {"for": ["Mn", "Co"], "about": "r²SCAN forms and saddles in the DFT code, from a learned potential's search, with the other methods as single points on those structures, scaled to their own lattices. They're at 0 K, with one defect in a small periodic cell. Each activation energy counts from the lowest state in its own cell, so an interface that binds the mover can have a higher one than the crystal and still carry more. H, B, C, N and O were made to travel only as interstitials. Guests weren't tried inside the liner or cap. This sort missed its lab check, of activation energies along wires' interfaces. Differences between liners or caps were off by 0.39 eV, or 128% of their measured size. Real liners and caps are often amorphous, and ours are crystals."}], "members": [{"member": "H", "r²SCAN": 0.87, "PBEsol": 0.82, "RPBE": 0.79}, {"member": "B", "r²SCAN": 2.75, "PBEsol": 2.76, "RPBE": 2.55}, {"member": "C", "note": "For C on a site, at the interface: the host can rebuild around it into a structure that is 0.24 eV lower in r²SCAN, at the relaxations' settings. That was set aside, so its forms here are only metastable.", "r²SCAN": 2.88, "PBEsol": 2.81, "RPBE": 2.62}, {"member": "N", "r²SCAN": 2.47, "PBEsol": 2.56, "RPBE": 2.19}, {"member": "O", "r²SCAN": 2.16, "PBEsol": 1.97, "RPBE": 1.95}, {"member": "Mg", "r²SCAN": 3.68, "PBEsol": 3.92, "RPBE": 3.45}, {"member": "Al", "r²SCAN": 3.6, "PBEsol": 3.93, "RPBE": 3.44}, {"member": "P", "note": "For P in place of Ru, with one Ru vacancy, at the interface: the host can rebuild around it into a structure that is 0.42 eV lower in r²SCAN, at the relaxations' settings. That was set aside, so its forms here are only metastable, and a route through rebuilt ones might have a lower top.", "r²SCAN": 3.78, "PBEsol": 3.87, "RPBE": 3.38}, {"member": "S", "r²SCAN": 3.17, "PBEsol": 3.41, "RPBE": 2.88}, {"member": "Cl", "r²SCAN": 3.69, "PBEsol": 3.46, "RPBE": 3.39}, {"member": "Ti", "r²SCAN": 3.69, "PBEsol": 3.96, "RPBE": 3.48}, {"member": "Mn", "note": "For Mn in place of Ru, with one Ru vacancy, at the interface: the host can rebuild around it into a structure that is 0.59 eV lower in r²SCAN, at the relaxations' settings. That was set aside, so its forms here are only metastable, and a route through rebuilt ones might have a lower top.", "r²SCAN": 3.64, "PBEsol": 4.22, "RPBE": 3.55}, {"member": "Co", "note": "For Co in place of Ru, with one Ru vacancy, at the interface: in this narrow cell it can travel through its periodic image, by a closed row of displaced atoms or by leaving a part of itself behind, which is no lone defect's route. Such forms, and the hops whose proposed paths do so, were set aside. For Co in place of Ru, with one Ru vacancy, at the interface: the host can rebuild around it into a structure that is 0.65 eV lower in r²SCAN, at the relaxations' settings. That was set aside, so its forms here are only metastable, and a route through rebuilt ones might have a lower top.", "r²SCAN": 3.89, "PBEsol": 4.38, "RPBE": 3.76}, {"member": "Ni", "note": "For Ni in place of Ru, with one Ru vacancy, at the interface: the host can rebuild around it into a structure that is 0.61 eV lower in r²SCAN, at the relaxations' settings. That was set aside, so its forms here are only metastable, and a route through rebuilt ones might have a lower top.", "r²SCAN": 4.22, "PBEsol": 4.46, "RPBE": 3.89}, {"member": "Cu", "note": "For Cu in place of Ru, with one Ru vacancy, at the interface: the host can rebuild around it into a structure that is 0.50 eV lower in r²SCAN, at the relaxations' settings. That was set aside, so its forms here are only metastable, and a route through rebuilt ones might have a lower top.", "r²SCAN": 3.86, "PBEsol": 4.1, "RPBE": 3.59}, {"member": "Zn", "r²SCAN": 3.62, "PBEsol": 3.95, "RPBE": 3.43}, {"member": "Zr", "r²SCAN": 3.84, "PBEsol": 4.15, "RPBE": 3.64}, {"member": "Mo", "note": "For Mo in place of Ru, with one Ru vacancy, at the interface: the host can rebuild around it into a structure that is 0.56 eV lower in r²SCAN, at the relaxations' settings. That was set aside, so its forms here are only metastable, and a route through rebuilt ones might have a lower top.", "r²SCAN": 4.16, "PBEsol": 4.41, "RPBE": 3.92}, {"member": "Ru's own atoms", "r²SCAN": 3.72, "PBEsol": 4.03, "RPBE": 3.49}, {"member": "Ag", "note": "For Ag in place of Ru, with one Ru vacancy, at the interface: the host can rebuild around it into a structure that is 0.64 eV lower in r²SCAN, at the relaxations' settings. That was set aside, so its forms here are only metastable, and a route through rebuilt ones might have a lower top.", "r²SCAN": 3.69, "PBEsol": 3.95, "RPBE": 3.46}, {"member": "Sn", "note": "For Sn in place of Ru, with one Ru vacancy, at the interface: the host can rebuild around it into a structure that is 0.28 eV lower in r²SCAN, at the relaxations' settings. That was set aside, so its forms here are only metastable, and a route through rebuilt ones might have a lower top.", "r²SCAN": 3.69, "PBEsol": 3.9, "RPBE": 3.47}, {"member": "Ta", "note": "For Ta in place of Ru, with one Ru vacancy, at the interface: the host can rebuild around it into a structure that is 0.34 eV lower in r²SCAN, at the relaxations' settings. That was set aside, so its forms here are only metastable, and a route through rebuilt ones might have a lower top.", "r²SCAN": 3.89, "PBEsol": 4.16, "RPBE": 3.66}, {"member": "W", "note": "For W in place of Ru, with one Ru vacancy, at the interface: the host can rebuild around it into a structure that is 0.76 eV lower in r²SCAN, at the relaxations' settings. That was set aside, so its forms here are only metastable, and a route through rebuilt ones might have a lower top.", "r²SCAN": 4.2, "PBEsol": 4.47, "RPBE": 3.97}], "agreement": {"margin": 0.05, "PBEsol against r²SCAN": {"on_each_member's_sign": {"agree": 23, "disagree": 0}, "on_each_pair's_order": {"agree": 196, "disagree": 12, "too_close_to_tell": 45}, "mean_difference": 0.195, "mean_absolute_difference_as_percent_of_the_mean_size": 7.0, "mean_absolute_difference_in_changes_between_members_as_percent_of_their_mean_size": 28.5}, "RPBE against r²SCAN": {"on_each_member's_sign": {"agree": 23, "disagree": 0}, "on_each_pair's_order": {"agree": 199, "disagree": 8, "too_close_to_tell": 46}, "mean_difference": -0.227, "mean_absolute_difference_as_percent_of_the_mean_size": 6.6, "mean_absolute_difference_in_changes_between_members_as_percent_of_their_mean_size": 10.6}}}, {"quantity": "segregation energy of the lowest state, in eV (negative where it's bound)", "methods_and_checks": [{"for": ["H", "B", "C", "N", "O", "Mg", "Al", "P", "S", "Cl", "Ti", "Ni", "Cu", "Zn", "Zr", "Mo", "Ag", "Sn", "Ta", "W"], "about": "r²SCAN forms and saddles in the DFT code, from a learned potential's search, with the other methods as single points on those structures, scaled to their own lattices. They're at 0 K, with one defect in a small periodic cell. Each activation energy counts from the lowest state in its own cell, so an interface that binds the mover can have a higher one than the crystal and still carry more. H, B, C, N and O were made to travel only as interstitials. Guests weren't tried inside the liner or cap. This sort missed its lab check, of activation energies along wires' interfaces. Differences between liners or caps were off by 0.39 eV, or 128% of their measured size. Real liners and caps are often amorphous, and ours are crystals."}, {"for": ["Mn", "Co"], "about": "r²SCAN forms and saddles in the DFT code, from a learned potential's search, with the other methods as single points on those structures, scaled to their own lattices. They're at 0 K, with one defect in a small periodic cell. Each activation energy counts from the lowest state in its own cell, so an interface that binds the mover can have a higher one than the crystal and still carry more. H, B, C, N and O were made to travel only as interstitials. Guests weren't tried inside the liner or cap. This sort missed its lab check, of activation energies along wires' interfaces. Differences between liners or caps were off by 0.39 eV, or 128% of their measured size. Real liners and caps are often amorphous, and ours are crystals."}], "members": [{"member": "H", "PBEsol": -0.43, "RPBE": -0.47}, {"member": "B", "r²SCAN": -1.74, "PBEsol": -1.73, "RPBE": -1.59}, {"member": "C", "note": "For C on a site, at the interface: the host can rebuild around it into a structure that is 0.24 eV lower in r²SCAN, at the relaxations' settings. That was set aside, so its forms here are only metastable.", "r²SCAN": -2.35, "PBEsol": -2.26, "RPBE": -2.11}, {"member": "N", "r²SCAN": -3.16, "PBEsol": -3.03, "RPBE": -2.86}, {"member": "O", "r²SCAN": -3.89, "PBEsol": -3.81, "RPBE": -3.61}, {"member": "Mg"}, {"member": "Al"}, {"member": "P", "note": "For P in place of Ru, with one Ru vacancy, at the interface: the host can rebuild around it into a structure that is 0.42 eV lower in r²SCAN, at the relaxations' settings. That was set aside, so its forms here are only metastable, and a route through rebuilt ones might have a lower top.", "r²SCAN": -1.52, "PBEsol": -1.42, "RPBE": -1.4}, {"member": "S", "r²SCAN": -1.83, "PBEsol": -1.83, "RPBE": -1.65}, {"member": "Cl", "r²SCAN": -1.58, "PBEsol": -1.41, "RPBE": -1.36}, {"member": "Ti", "r²SCAN": -0.21, "PBEsol": -0.21, "RPBE": -0.2}, {"member": "Mn", "note": "For Mn in place of Ru, with one Ru vacancy, at the interface: the host can rebuild around it into a structure that is 0.59 eV lower in r²SCAN, at the relaxations' settings. That was set aside, so its forms here are only metastable, and a route through rebuilt ones might have a lower top.", "r²SCAN": -0.12, "PBEsol": -0.13, "RPBE": -0.09}, {"member": "Co", "note": "For Co in place of Ru, with one Ru vacancy, at the interface: in this narrow cell it can travel through its periodic image, by a closed row of displaced atoms or by leaving a part of itself behind, which is no lone defect's route. Such forms, and the hops whose proposed paths do so, were set aside. For Co in place of Ru, with one Ru vacancy, at the interface: the host can rebuild around it into a structure that is 0.65 eV lower in r²SCAN, at the relaxations' settings. That was set aside, so its forms here are only metastable, and a route through rebuilt ones might have a lower top.", "r²SCAN": -0.57}, {"member": "Ni", "note": "For Ni in place of Ru, with one Ru vacancy, at the interface: the host can rebuild around it into a structure that is 0.61 eV lower in r²SCAN, at the relaxations' settings. That was set aside, so its forms here are only metastable, and a route through rebuilt ones might have a lower top.", "PBEsol": -0.72, "RPBE": -0.64}, {"member": "Cu", "note": "For Cu in place of Ru, with one Ru vacancy, at the interface: the host can rebuild around it into a structure that is 0.50 eV lower in r²SCAN, at the relaxations' settings. That was set aside, so its forms here are only metastable, and a route through rebuilt ones might have a lower top."}, {"member": "Zn"}, {"member": "Zr", "RPBE": -0.34}, {"member": "Mo", "note": "For Mo in place of Ru, with one Ru vacancy, at the interface: the host can rebuild around it into a structure that is 0.56 eV lower in r²SCAN, at the relaxations' settings. That was set aside, so its forms here are only metastable, and a route through rebuilt ones might have a lower top.", "r²SCAN": -0.12, "PBEsol": -0.12, "RPBE": -0.11}, {"member": "Ag", "note": "For Ag in place of Ru, with one Ru vacancy, at the interface: the host can rebuild around it into a structure that is 0.64 eV lower in r²SCAN, at the relaxations' settings. That was set aside, so its forms here are only metastable, and a route through rebuilt ones might have a lower top."}, {"member": "Sn", "note": "For Sn in place of Ru, with one Ru vacancy, at the interface: the host can rebuild around it into a structure that is 0.28 eV lower in r²SCAN, at the relaxations' settings. That was set aside, so its forms here are only metastable, and a route through rebuilt ones might have a lower top.", "r²SCAN": -0.46, "PBEsol": -0.51, "RPBE": -0.43}, {"member": "Ta", "note": "For Ta in place of Ru, with one Ru vacancy, at the interface: the host can rebuild around it into a structure that is 0.34 eV lower in r²SCAN, at the relaxations' settings. That was set aside, so its forms here are only metastable, and a route through rebuilt ones might have a lower top.", "r²SCAN": -0.21, "PBEsol": -0.21, "RPBE": -0.2}, {"member": "W", "note": "For W in place of Ru, with one Ru vacancy, at the interface: the host can rebuild around it into a structure that is 0.76 eV lower in r²SCAN, at the relaxations' settings. That was set aside, so its forms here are only metastable, and a route through rebuilt ones might have a lower top.", "r²SCAN": -0.12, "PBEsol": -0.13, "RPBE": -0.12}]}, {"quantity": "activation energy in the easiest direction less the perfect crystal's, in eV", "methods_and_checks": [{"for": ["H", "B", "C", "N", "O", "Mg", "Al", "P", "S", "Cl", "Ti", "Ni", "Cu", "Zn", "Zr", "Mo", "Ru's own atoms", "Ag", "Sn", "Ta", "W"], "about": "r²SCAN forms and saddles in the DFT code, from a learned potential's search, with the other methods as single points on those structures, scaled to their own lattices. They're at 0 K, with one defect in a small periodic cell. Each activation energy counts from the lowest state in its own cell, so an interface that binds the mover can have a higher one than the crystal and still carry more. H, B, C, N and O were made to travel only as interstitials. Guests weren't tried inside the liner or cap. This sort missed its lab check, of activation energies along wires' interfaces. Differences between liners or caps were off by 0.39 eV, or 128% of their measured size. Real liners and caps are often amorphous, and ours are crystals."}, {"for": ["Mn", "Co"], "about": "r²SCAN forms and saddles in the DFT code, from a learned potential's search, with the other methods as single points on those structures, scaled to their own lattices. They're at 0 K, with one defect in a small periodic cell. Each activation energy counts from the lowest state in its own cell, so an interface that binds the mover can have a higher one than the crystal and still carry more. H, B, C, N and O were made to travel only as interstitials. Guests weren't tried inside the liner or cap. This sort missed its lab check, of activation energies along wires' interfaces. Differences between liners or caps were off by 0.39 eV, or 128% of their measured size. Real liners and caps are often amorphous, and ours are crystals."}], "members": [{"member": "H", "PBEsol": 0.24}, {"member": "B", "r²SCAN": 1.0, "PBEsol": 0.95, "RPBE": 0.88}, {"member": "C", "note": "For C on a site, at the interface: the host can rebuild around it into a structure that is 0.24 eV lower in r²SCAN, at the relaxations' settings. That was set aside, so its forms here are only metastable.", "r²SCAN": 1.42, "PBEsol": 1.23, "RPBE": 1.23}, {"member": "N", "r²SCAN": 1.46, "PBEsol": 1.49, "RPBE": 1.31}, {"member": "O", "r²SCAN": 1.03, "PBEsol": 0.93, "RPBE": 0.96}, {"member": "Mg", "r²SCAN": -1.22, "PBEsol": -1.24, "RPBE": -1.09}, {"member": "Al", "r²SCAN": -1.16, "PBEsol": -1.11, "RPBE": -1.0}, {"member": "P", "note": "For P in place of Ru, with one Ru vacancy, at the interface: the host can rebuild around it into a structure that is 0.42 eV lower in r²SCAN, at the relaxations' settings. That was set aside, so its forms here are only metastable, and a route through rebuilt ones might have a lower top.", "r²SCAN": 0.16, "PBEsol": -0.09, "RPBE": 0.03}, {"member": "S", "r²SCAN": 0.18, "PBEsol": 0.18, "RPBE": 0.12}, {"member": "Cl", "PBEsol": -0.62, "RPBE": -0.43}, {"member": "Ti", "r²SCAN": -1.37, "PBEsol": -1.37, "RPBE": -1.25}, {"member": "Mn", "note": "For Mn in place of Ru, with one Ru vacancy, at the interface: the host can rebuild around it into a structure that is 0.59 eV lower in r²SCAN, at the relaxations' settings. That was set aside, so its forms here are only metastable, and a route through rebuilt ones might have a lower top.", "r²SCAN": -1.34, "PBEsol": -1.04, "RPBE": -1.09}, {"member": "Co", "note": "For Co in place of Ru, with one Ru vacancy, at the interface: in this narrow cell it can travel through its periodic image, by a closed row of displaced atoms or by leaving a part of itself behind, which is no lone defect's route. Such forms, and the hops whose proposed paths do so, were set aside. For Co in place of Ru, with one Ru vacancy, at the interface: the host can rebuild around it into a structure that is 0.65 eV lower in r²SCAN, at the relaxations' settings. That was set aside, so its forms here are only metastable, and a route through rebuilt ones might have a lower top.", "r²SCAN": -0.91, "PBEsol": -0.82, "RPBE": -0.83}, {"member": "Ni", "note": "For Ni in place of Ru, with one Ru vacancy, at the interface: the host can rebuild around it into a structure that is 0.61 eV lower in r²SCAN, at the relaxations' settings. That was set aside, so its forms here are only metastable, and a route through rebuilt ones might have a lower top."}, {"member": "Cu", "note": "For Cu in place of Ru, with one Ru vacancy, at the interface: the host can rebuild around it into a structure that is 0.50 eV lower in r²SCAN, at the relaxations' settings. That was set aside, so its forms here are only metastable, and a route through rebuilt ones might have a lower top.", "r²SCAN": -0.88, "PBEsol": -0.92, "RPBE": -0.85}, {"member": "Zn", "r²SCAN": -1.09, "PBEsol": -1.03, "RPBE": -0.98}, {"member": "Zr", "r²SCAN": -0.92, "PBEsol": -0.87, "RPBE": -0.79}, {"member": "Mo", "note": "For Mo in place of Ru, with one Ru vacancy, at the interface: the host can rebuild around it into a structure that is 0.56 eV lower in r²SCAN, at the relaxations' settings. That was set aside, so its forms here are only metastable, and a route through rebuilt ones might have a lower top.", "r²SCAN": -1.1, "PBEsol": -1.14, "RPBE": -0.97}, {"member": "Ru's own atoms", "r²SCAN": -1.55, "PBEsol": -1.54, "RPBE": -1.42}, {"member": "Ag", "note": "For Ag in place of Ru, with one Ru vacancy, at the interface: the host can rebuild around it into a structure that is 0.64 eV lower in r²SCAN, at the relaxations' settings. That was set aside, so its forms here are only metastable, and a route through rebuilt ones might have a lower top.", "r²SCAN": -1.1, "PBEsol": -1.16, "RPBE": -0.99}, {"member": "Sn", "note": "For Sn in place of Ru, with one Ru vacancy, at the interface: the host can rebuild around it into a structure that is 0.28 eV lower in r²SCAN, at the relaxations' settings. That was set aside, so its forms here are only metastable, and a route through rebuilt ones might have a lower top.", "r²SCAN": -1.09, "PBEsol": -1.16, "RPBE": -0.98}, {"member": "Ta", "note": "For Ta in place of Ru, with one Ru vacancy, at the interface: the host can rebuild around it into a structure that is 0.34 eV lower in r²SCAN, at the relaxations' settings. That was set aside, so its forms here are only metastable, and a route through rebuilt ones might have a lower top.", "r²SCAN": -1.2, "PBEsol": -1.2, "RPBE": -1.09}, {"member": "W", "note": "For W in place of Ru, with one Ru vacancy, at the interface: the host can rebuild around it into a structure that is 0.76 eV lower in r²SCAN, at the relaxations' settings. That was set aside, so its forms here are only metastable, and a route through rebuilt ones might have a lower top.", "r²SCAN": -1.07, "PBEsol": -1.09, "RPBE": -0.94}]}, {"quantity": "activation energy of that mover's dilute flux in the easiest direction less the perfect crystal's, in eV (with the segregation energy counted)", "methods_and_checks": [{"for": ["H", "B", "C", "N", "O", "Mg", "Al", "P", "S", "Cl", "Ti", "Ni", "Cu", "Zn", "Zr", "Mo", "Ag", "Sn", "Ta", "W"], "about": "r²SCAN forms and saddles in the DFT code, from a learned potential's search, with the other methods as single points on those structures, scaled to their own lattices. They're at 0 K, with one defect in a small periodic cell. Each activation energy counts from the lowest state in its own cell, so an interface that binds the mover can have a higher one than the crystal and still carry more. H, B, C, N and O were made to travel only as interstitials. Guests weren't tried inside the liner or cap. This sort missed its lab check, of activation energies along wires' interfaces. Differences between liners or caps were off by 0.39 eV, or 128% of their measured size. Real liners and caps are often amorphous, and ours are crystals."}, {"for": ["Mn", "Co"], "about": "r²SCAN forms and saddles in the DFT code, from a learned potential's search, with the other methods as single points on those structures, scaled to their own lattices. They're at 0 K, with one defect in a small periodic cell. Each activation energy counts from the lowest state in its own cell, so an interface that binds the mover can have a higher one than the crystal and still carry more. H, B, C, N and O were made to travel only as interstitials. Guests weren't tried inside the liner or cap. This sort missed its lab check, of activation energies along wires' interfaces. Differences between liners or caps were off by 0.39 eV, or 128% of their measured size. Real liners and caps are often amorphous, and ours are crystals."}], "members": [{"member": "H", "r²SCAN": -0.21, "PBEsol": -0.19, "RPBE": -0.17}, {"member": "B", "PBEsol": -0.78, "RPBE": -0.71}, {"member": "C", "note": "For C on a site, at the interface: the host can rebuild around it into a structure that is 0.24 eV lower in r²SCAN, at the relaxations' settings. That was set aside, so its forms here are only metastable.", "r²SCAN": -0.93, "PBEsol": -1.03, "RPBE": -0.88}, {"member": "N", "r²SCAN": -1.7, "PBEsol": -1.54, "RPBE": -1.55}, {"member": "O", "r²SCAN": -2.87, "PBEsol": -2.89, "RPBE": -2.65}, {"member": "Mg", "r²SCAN": -1.59, "PBEsol": -1.6, "RPBE": -1.44}, {"member": "Al", "r²SCAN": -1.48, "PBEsol": -1.42, "RPBE": -1.3}, {"member": "P", "note": "For P in place of Ru, with one Ru vacancy, at the interface: the host can rebuild around it into a structure that is 0.42 eV lower in r²SCAN, at the relaxations' settings. That was set aside, so its forms here are only metastable, and a route through rebuilt ones might have a lower top.", "r²SCAN": -1.36, "PBEsol": -1.51, "RPBE": -1.37}, {"member": "S", "r²SCAN": -1.65, "PBEsol": -1.65, "RPBE": -1.53}, {"member": "Cl", "r²SCAN": -1.9, "PBEsol": -2.03, "RPBE": -1.79}, {"member": "Ti", "r²SCAN": -1.58, "PBEsol": -1.58, "RPBE": -1.45}, {"member": "Mn", "note": "For Mn in place of Ru, with one Ru vacancy, at the interface: the host can rebuild around it into a structure that is 0.59 eV lower in r²SCAN, at the relaxations' settings. That was set aside, so its forms here are only metastable, and a route through rebuilt ones might have a lower top.", "r²SCAN": -1.46, "PBEsol": -1.18, "RPBE": -1.17}, {"member": "Co", "note": "For Co in place of Ru, with one Ru vacancy, at the interface: in this narrow cell it can travel through its periodic image, by a closed row of displaced atoms or by leaving a part of itself behind, which is no lone defect's route. Such forms, and the hops whose proposed paths do so, were set aside. For Co in place of Ru, with one Ru vacancy, at the interface: the host can rebuild around it into a structure that is 0.65 eV lower in r²SCAN, at the relaxations' settings. That was set aside, so its forms here are only metastable, and a route through rebuilt ones might have a lower top.", "r²SCAN": -1.48, "PBEsol": -1.38, "RPBE": -1.32}, {"member": "Ni", "note": "For Ni in place of Ru, with one Ru vacancy, at the interface: the host can rebuild around it into a structure that is 0.61 eV lower in r²SCAN, at the relaxations' settings. That was set aside, so its forms here are only metastable, and a route through rebuilt ones might have a lower top.", "r²SCAN": -1.34, "PBEsol": -1.37, "RPBE": -1.27}, {"member": "Cu", "note": "For Cu in place of Ru, with one Ru vacancy, at the interface: the host can rebuild around it into a structure that is 0.50 eV lower in r²SCAN, at the relaxations' settings. That was set aside, so its forms here are only metastable, and a route through rebuilt ones might have a lower top.", "r²SCAN": -1.62, "PBEsol": -1.67, "RPBE": -1.49}, {"member": "Zn", "r²SCAN": -1.66, "PBEsol": -1.64, "RPBE": -1.47}, {"member": "Zr", "r²SCAN": -1.27, "PBEsol": -1.22, "RPBE": -1.13}, {"member": "Mo", "note": "For Mo in place of Ru, with one Ru vacancy, at the interface: the host can rebuild around it into a structure that is 0.56 eV lower in r²SCAN, at the relaxations' settings. That was set aside, so its forms here are only metastable, and a route through rebuilt ones might have a lower top.", "r²SCAN": -1.22, "PBEsol": -1.26, "RPBE": -1.08}, {"member": "Ag", "note": "For Ag in place of Ru, with one Ru vacancy, at the interface: the host can rebuild around it into a structure that is 0.64 eV lower in r²SCAN, at the relaxations' settings. That was set aside, so its forms here are only metastable, and a route through rebuilt ones might have a lower top.", "r²SCAN": -1.77, "PBEsol": -1.85, "RPBE": -1.62}, {"member": "Sn", "note": "For Sn in place of Ru, with one Ru vacancy, at the interface: the host can rebuild around it into a structure that is 0.28 eV lower in r²SCAN, at the relaxations' settings. That was set aside, so its forms here are only metastable, and a route through rebuilt ones might have a lower top.", "r²SCAN": -1.55, "PBEsol": -1.66, "RPBE": -1.41}, {"member": "Ta", "note": "For Ta in place of Ru, with one Ru vacancy, at the interface: the host can rebuild around it into a structure that is 0.34 eV lower in r²SCAN, at the relaxations' settings. That was set aside, so its forms here are only metastable, and a route through rebuilt ones might have a lower top.", "r²SCAN": -1.41, "PBEsol": -1.42, "RPBE": -1.29}, {"member": "W", "note": "For W in place of Ru, with one Ru vacancy, at the interface: the host can rebuild around it into a structure that is 0.76 eV lower in r²SCAN, at the relaxations' settings. That was set aside, so its forms here are only metastable, and a route through rebuilt ones might have a lower top.", "r²SCAN": -1.2, "PBEsol": -1.22, "RPBE": -1.06}]}]}